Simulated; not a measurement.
{"formula": "AgSbO(SeO3)2", "space_group": "Cmcm", "property": "lattice thermal conductivity", "of": {"temperature_K": 300}, "method": {"name": "harmonic phonons by finite displacements in r²SCAN+rVV10", "program": "Our DFT code for the forces and phonopy 4.13 for the interpolation, with our own scripts for the force constants and sums", "known_error": "In our tests of r²SCAN, 11 of 136 crystals with a measured structure had an imaginary mode, and in 7 crystals whose lowest mode was at 20i to 73i cm⁻¹, VASP's lay within 9 cm⁻¹ of it."}, "notes": ["Wavevectors q are in the reciprocal axes of the conventional cell.", "The values leave out spin–orbit coupling.", "The remaining notes are on the crystal's structure and ground state.", "r²SCAN+rVV10 puts Cu's and Ag's filled d levels too high, so such a compound's gap is typically 0.8 to 1.5 eV too narrow, and can close."], "caution": "Some of these results are doubtful; see the notes after them.", "values": {"conductivity_W_per_m_K": null}, "structure": {"cell": {"a": 10.713, "b": 7.802, "c": 7.149}, "sites": [["Ag", "4a", 0, 0, 0], ["Sb", "4b", 0, 0.5, 0], ["Se", "8g", 0.2122, 0.2418, 0.25], ["O", "4c", 0, 0.5945, 0.25], ["O", "8g", 0.1516, 0.046, 0.25], ["O", "16h", 0.1305, 0.3252, 0.056]], "relaxed_in": "r²SCAN+rVV10", "starting_structure": "a guess, made by putting other elements into another crystal's structure, and relaxing or resizing it with learned potentials"}, "ground_state": {"method": "r²SCAN+rVV10", "program": "our DFT code", "energy_above_hull_meV_per_atom": 0, "magnetic_order": "none"}, "notes_on_the_results": {"notes": ["No conductivity was calculated, since the Boltzmann equation needs every phonon to be real.", "There are imaginary modes at 5 of the 6 wavevectors that were calculated. The lowest calculated mode is 66i cm⁻¹ at the zone-boundary point q = (1, 0, 0). It has 88% of its kinetic energy on O and 12% on Se. O moves furthest. So the crystal would distort at 0 K, unless zero-point motion prevents it. Heat can make such a structure stable, which harmonic phonons can't show."]}, "run_times": {"this_property": ["Our DFT code, r²SCAN+rVV10 single point, 92 runs: from 14 s (22 atoms, 128 k-points) to 61 s (44 atoms, 64 k-points) on 16 vCPUs (AMD EPYC), summing to 61 min.", "Our DFT code, r²SCAN DFPT permittivity and Born charges with their ground state (22 atoms, 48 k-points, further k-points of its own for the field's response): 31 s on 16 vCPUs (AMD EPYC).", "phonopy, phonon spectrum and thermal properties from given force constants (22 atoms): 6 s on 4 vCPUs (AMD EPYC).", "phonopy, phonon density of states from given force constants (22 atoms): 3 s on 4 vCPUs (AMD EPYC).", "Together these used 16 vCPU-hours."]}}